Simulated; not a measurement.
{"material": "I4/mcm Zr₂Ni(101) on I4/mmm Bi₂O₂Te(101)", "family": "metals on semiconductors and insulators", "design": {"substrate": "Bi2O2Te", "film": "Zr2Ni", "fit": 1}, "method": "One abrupt interface between two stoichiometric slabs in vacuum, at 0 K, with the film strained to the substrate. Indices are on the axes of each space group's standard setting. Each crystal was relaxed beforehand in r²SCAN+rVV10 in VASP. The learned potential PET-MAD ranked its faces and endings, and with D3 chose the arrangement, and but for magnetic metals and some other magnets set the film's thinning and inner displacements and each slab's far face, which DFT holds as they are. r²SCAN+rVV10 in our DFT code (PAW, 480 eV, dipole correction) relaxed up to 6 Å on each side of the interface, and the same atoms of each slab alone, for up to three pairs of endings. The values are those of the pair with the highest work of separation less the cost of its two cuts, which is the potential's less what the bare slabs gain in DFT. Band edges are those of the unstrained bulk crystals in HSE06, plus any spin–orbit shift, lined up by the atoms' potentials in each slab's middle, and followed to the interface along any field there. The spin–orbit shifts of Bi₂O₂Te are HSE06's own, on that build. They're how far the whole zone's edges move, against the mean potential, when the coupling is turned on.", "check_against_measurements": {"summary": "The barriers were compared with published measurements on 249 pairs, whatever face was measured and with a pair's two barriers related by its measured gap, and were 0.45 eV off for electrons and 0.53 for holes (root mean square), with the largest misses on wide gaps. Their differences between two substrates under one metal beat predicting none, though for electrons only narrowly without the gaps of over 5 eV, but those between two metals on one substrate didn't: they were 0.44 eV off against 0.38, though 70% of those measured at 0.2 eV or more had the right sign. The works were compared with those of 62 pairs, mostly from liquid drops on ceramics or glass and then raised by 28% (the median by which the solid metals' calculated surface energies exceed their liquids' measured surface tensions), and were 0.76 J/m² too high on average, most of all on nitrides, SiC and diamond, and their differences were worse than predicting none (1.04 against 0.54 J/m²). The dipole is unchecked. Where two metals' barriers were calculated to differ by 0.65 eV or more, the measured difference was typically a third of that, so a ranking of metals is the calculation's, and may not hold in real contacts. The 25 electron barriers that were calculated at 0.6 eV or less, with 1.5 eV or more for holes, were 0.5 eV too low on average. About a fifth of the library was added after this comparison: most of its magnets, ordered alloys and semimetals, every crystal of over 24 atoms, and those with Pr, Nd or a noble gas. Eleven electron barriers with those metals, seven of them Cr's, were then 0.77 eV off, or 0.43 without Cr on BN, which was 2.2 eV too low. Three more were stopped unfinished.", "properties": {"electron barrier": {"bar": "missed, with an error in a change of substrate of 0.63 eV, against a bar of 0.40 and 1.31 for predicting no change", "least_change_taken_as_resolved": "0.65 eV"}, "hole barrier": {"bar": "missed, with an error in a change of substrate of 0.80 eV, against a bar of 0.40 and 1.71 for predicting no change", "least_change_taken_as_resolved": "0.8 eV"}}, "failed": {"a barrier's change between two metals on one substrate": "an error of 0.44 eV, against a bar of 0.40 and 0.38 for predicting no change", "work of separation": "an error in a change of 1.04 J/m², against a bar of 0.45 and 0.54 for predicting no change"}}, "known_limit": "Against measurements of liquid metals on crystals with a gap, this method's works of separation did worse than predicting no change. They are those of ideal, clean faces, and can be many times the measured ones, above all on diamond, SiC and nitrides. Our DFT code often warns that a k-mesh, which is shifted off Γ, lacks the crystal's symmetry. For 107 bulk crystals with that warning, the HSE06 gaps were within 0.1 eV of VASP's. Its effect on the slabs is untested.", "warnings": ["Nothing tests how far the two crystals would react in time, or whether this interface could be grown. Other faces, endings or oxygen contents can give very different values."], "caution": "Some of these results are doubtful; see the notes after them.", "substrate": {"formula": "Bi2O2Te", "space_group": "I4/mmm", "lattice_lengths_A": [3.98, 3.98, 12.696], "face": "(101)", "cells_in_the_ending": 1, "outer_planes_before_relaxing": "Bi, O at 0.4 Å, Te at 1.3 Å, O at 2.3 Å", "on_the_relaxed_bare_face": "each element's outermost atom lies at a depth of 0.0 Å for Bi, 0.2 Å for O and 0.9 Å for Te", "hse06_gap_eV": 0.1, "r2scan_rvv10_gap_without_spin_orbit_coupling_eV": 0.18, "spin_orbit_coupling_included": true, "bare_ionisation_energy_eV": 4.17, "bare_electron_affinity_eV": 4.07}, "film": {"formula": "Zr2Ni", "space_group": "I4/mcm", "lattice_lengths_A": [6.451, 6.451, 5.235], "face": "(101)", "cells_in_the_ending": 1, "outer_planes_before_relaxing": "Zr, Ni at 0.3 Å, Zr at 0.7 Å, Zr at 2.0 Å", "on_the_relaxed_bare_face": "each element's outermost atom lies at a depth of 0.0 Å for Zr and 0.4 Å for Ni", "note": "The lattice lengths are the unstrained crystal's, and the bare levels the strained film's.", "bare_work_function_eV": 3.59}, "fit": "4 cells of Zr₂Ni(101) on 4 of Bi₂O₂Te(101), with [10-1] along [010], in 105.9 Å² and 192 atoms; the film is strained by +3.1% and −4.2% in the plane and +0.8% along its normal", "values": {"electron_barrier_eV": null, "hole_barrier_eV": null, "work_of_separation_J_per_m2": 2.56, "shortest_distance_across_A": 1.91, "interface_dipole_eV": null}, "standard_errors": {"electron_barrier_eV": null, "hole_barrier_eV": null, "interface_dipole_eV": null}, "definitions": {"electron_barrier_eV": "The substrate's conduction edge less the Fermi level.", "hole_barrier_eV": "The Fermi level less the substrate's valence edge.", "work_of_separation_J_per_m2": "The energy to part the interface into two relaxed slabs, with the film still strained.", "shortest_distance_across_A": "The shortest distance between an atom of the substrate and one of the film.", "interface_dipole_eV": "How far joining raises the film's levels against the substrate's, from where a common vacuum level puts them.", "standard_errors": "Rough allowances for tied endings, a field in a slab, charge in r²SCAN's bands or a semimetal's gap on the k-mesh. They aren't statistical, and leave out the method's own error."}, "search": ["the learned potential PET-MAD, with D3's dispersion, relaxed 32 placings, and has a work of separation of 2.80 J/m² for this one", "Bi₂O₂Te ends, before relaxing and in one cell of its face, in Bi, O at 0.4 Å, Te at 1.3 Å, O at 2.3 Å", "Zr₂Ni ends, before relaxing and in one cell of its face, in Zr, Ni at 0.3 Å, Zr at 0.7 Å, Zr at 2.0 Å"], "other_endings": [], "bonding": "shortest distance across 1.91 Å (Zr–O, the film's atom first); contacts within 1.17 times their covalent radii and 0.7 Å of both atoms' shortest: Zr–O 2.8 per nm² at 1.91–1.98 Å, Ni–Te 2.8 per nm² at 2.54–2.58 Å, Ni–Bi 2.8 per nm² at 2.55–3.03 Å, Zr–Bi 6.6 per nm² at 2.86–3.40 Å, Zr–Te 6.6 per nm² at 2.87–3.14 Å", "structure": {"cell_A": [[-7.959, 0.0, 0.0], [0.0, -13.305, 0.0], [0.0, 0.0, 48.0]], "symbols": "Bi O Te O Bi Bi O Te O Bi Bi O Te O Bi Bi O Te O Bi Bi O Te O Bi Bi O Te O Bi Bi O Te O Bi Bi O Te O Bi Bi O Te O Bi Bi O Te O Bi Bi O Te O Bi Bi O Te O Bi Bi O Te O Bi Bi O Te O Bi Bi O Te O Bi Bi O Te O Bi Bi O Te O Bi Bi O Te O Bi Bi O Te O Bi Bi O Te O Bi Bi O Te O Bi Bi O Te O Bi Bi O Te O Bi Bi O Te O Bi Zr Ni Zr Zr Ni Zr Zr Ni Zr Zr Ni Zr Zr Ni Zr Zr Ni Zr Zr Ni Zr Zr Ni Zr Zr Ni Zr Zr Ni Zr Zr Ni Zr Zr Ni Zr Zr Ni Zr Zr Ni Zr Zr Ni Zr Zr Ni Zr Zr Ni Zr Zr Ni Zr Zr Ni Zr Zr Ni Zr Zr Ni Zr Zr Ni Zr Zr Ni Zr Zr Ni Zr", "substrate_atoms": 120, "positions_from_the_learned_potential_A": [[-5.98, -5.15, 6.96], [-3.98, -4.01, 7.22], [-5.97, -0.72, 7.89], [-5.97, -4.39, 9.01], [-3.98, -3.24, 9.24], [-5.97, -6.18, 10.56], [-3.98, -4.95, 10.87], [-5.97, -1.89, 11.8], [-5.97, -5.52, 12.75], [-3.98, -4.34, 13.12], [-3.98, -0.63, 14.28], [-3.98, -6.11, 14.65], [-5.97, -3.08, 15.6], [-3.98, -0.05, 16.55], [-3.98, -5.53, 16.91], [-3.98, -1.82, 18.08], [-5.97, -0.65, 18.45], [-5.97, -4.27, 19.4], [-3.98, -1.24, 20.34], [-5.97, -0.07, 20.71], [-3.98, -3.01, 21.88], [-5.97, -1.84, 22.24], [-5.98, -5.42, 23.25], [-4.03, -2.35, 24.14], [-5.96, -1.22, 24.46], [-4.02, -3.9, 25.9], [-6.01, -2.85, 26.01], [-6.15, -5.74, 28.37], [-3.64, -3.42, 27.99], [-6.06, -1.99, 29.21], [-2.0, -5.15, 6.96], [-0.0, -4.01, 7.22], [-1.99, -0.72, 7.89], [-1.99, -4.39, 9.01], [-0.0, -3.24, 9.24], [-1.99, -6.18, 10.56], [-7.96, -4.95, 10.87], [-1.99, -1.89, 11.8], [-1.99, -5.52, 12.75], [-7.96, -4.34, 13.12], [-0.0, -0.63, 14.28], [-0.0, -6.11, 14.65], [-1.99, -3.08, 15.6], [0.0, -0.05, 16.55], [-7.96, -5.53, 16.91], [-0.0, -1.82, 18.08], [-1.99, -0.65, 18.45], [-1.99, -4.27, 19.4], [0.0, -1.24, 20.34], [-1.99, -0.07, 20.71], [-0.0, -3.01, 21.88], [-1.99, -1.84, 22.24], [-1.99, -5.44, 23.25], [-7.94, -2.34, 24.16], [-2.03, -1.22, 24.4], [-0.03, -3.93, 25.81], [-2.03, -2.96, 25.73], [-2.17, -6.02, 29.18], [-0.55, -3.47, 27.94], [-1.45, -1.07, 28.13], [-3.99, -11.81, 6.96], [-1.99, -10.66, 7.22], [-3.98, -7.37, 7.89], [-3.98, -11.05, 9.01], [-1.99, -9.89, 9.24], [-3.98, -12.83, 10.56], [-1.99, -11.61, 10.87], [-3.98, -8.54, 11.8], [-3.98, -12.17, 12.75], [-1.99, -11.0, 13.12], [-1.99, -7.28, 14.28], [-1.99, -12.76, 14.65], [-3.98, -9.73, 15.6], [-1.99, -6.71, 16.55], [-1.99, -12.19, 16.91], [-1.99, -8.47, 18.08], [-3.98, -7.3, 18.45], [-3.98, -10.92, 19.4], [-1.99, -7.9, 20.34], [-3.98, -6.72, 20.71], [-1.99, -9.66, 21.88], [-3.98, -8.49, 22.24], [-3.97, -12.08, 23.16], [-1.98, -8.95, 24.04], [-3.93, -7.86, 24.4], [-2.01, -10.74, 25.69], [-3.83, -9.58, 25.8], [-3.92, -13.14, 26.99], [-1.73, -10.17, 27.94], [-4.29, -9.73, 28.7], [-0.01, -11.81, 6.96], [-5.97, -10.66, 7.22], [-7.96, -7.37, 7.89], [-0.0, -11.05, 9.01], [-5.97, -9.89, 9.24], [-0.0, -12.83, 10.56], [-5.97, -11.61, 10.87], [0.0, -8.54, 11.8], [0.0, -12.17, 12.75], [-5.97, -11.0, 13.12], [-5.97, -7.28, 14.28], [-5.97, -12.76, 14.65], [0.0, -9.73, 15.6], [-5.97, -6.71, 16.55], [-5.97, -12.19, 16.91], [-5.97, -8.47, 18.08], [0.0, -7.3, 18.45], [0.0, -10.92, 19.4], [-5.97, -7.9, 20.34], [-7.96, -6.72, 20.71], [-5.97, -9.66, 21.88], [0.0, -8.49, 22.24], [-7.95, -12.1, 23.22], [-5.94, -8.93, 24.1], [-0.05, -7.79, 24.37], [-5.94, -10.49, 25.67], [-0.08, -9.64, 25.73], [-7.04, -12.04, 28.48], [-5.96, -8.98, 27.23], [-7.89, -8.16, 27.72], [-3.86, -12.3, 41.04], [-6.16, -11.14, 40.7], [-0.58, -12.34, 40.45], [-2.13, -10.22, 39.12], [-4.49, -11.3, 38.79], [-6.93, -10.21, 38.44], [-0.55, -12.36, 37.08], [-2.94, -11.28, 36.71], [-1.36, -9.03, 36.37], [-6.92, -10.23, 35.02], [-1.35, -11.31, 34.69], [-3.76, -10.23, 34.47], [-1.32, -9.05, 32.97], [-7.8, -11.28, 32.55], [-2.17, -12.41, 32.34], [-3.75, -10.19, 31.5], [-6.18, -11.08, 30.67], [-1.02, -10.26, 29.75], [-3.86, -5.65, 41.04], [-6.16, -4.49, 40.7], [-0.58, -5.69, 40.45], [-2.13, -3.57, 39.12], [-4.49, -4.64, 38.79], [-6.93, -3.56, 38.44], [-0.55, -5.7, 37.08], [-2.94, -4.63, 36.71], [-1.36, -2.38, 36.37], [-6.93, -3.56, 35.0], [-1.38, -4.62, 34.58], [-3.73, -3.52, 34.36], [-1.32, -2.41, 32.8], [-7.76, -4.63, 32.51], [-2.25, -5.6, 32.21], [-3.62, -3.42, 29.88], [-5.99, -4.56, 30.64], [-0.38, -3.69, 29.85], [-7.84, -8.98, 41.04], [-2.18, -7.82, 40.7], [-4.56, -9.01, 40.45], [-6.11, -6.89, 39.12], [-0.51, -7.97, 38.79], [-2.95, -6.89, 38.44], [-4.53, -9.03, 37.08], [-6.92, -7.95, 36.71], [-5.33, -5.71, 36.37], [-2.93, -6.86, 35.02], [-5.36, -7.93, 34.69], [-7.77, -6.85, 34.3], [-5.37, -5.69, 32.94], [-3.79, -7.87, 32.72], [-6.26, -9.0, 32.32], [-7.74, -6.85, 30.84], [-2.19, -8.08, 30.77], [-4.59, -7.15, 30.32], [-7.84, -2.32, 41.04], [-2.18, -1.16, 40.7], [-4.56, -2.36, 40.45], [-6.11, -0.24, 39.12], [-0.51, -1.32, 38.79], [-2.95, -0.23, 38.44], [-4.53, -2.38, 37.08], [-6.92, -1.3, 36.71], [-5.33, -12.36, 36.37], [-2.95, -0.29, 35.02], [-5.34, -1.33, 34.65], [-7.73, -0.26, 34.3], [-5.35, -12.42, 32.91], [-3.73, -1.31, 32.49], [-6.01, -2.43, 32.26], [-7.73, -0.16, 30.92], [-2.21, -1.29, 30.54], [-4.31, -12.99, 29.9]], "relaxed_positions_A": [[-5.98, -5.15, 6.96], [-3.98, -4.01, 7.22], [-5.97, -0.72, 7.89], [-5.97, -4.39, 9.01], [-3.98, -3.24, 9.24], [-5.97, -6.18, 10.56], [-3.98, -4.95, 10.87], [-5.97, -1.89, 11.8], [-5.97, -5.52, 12.75], [-3.98, -4.34, 13.12], [-3.98, -0.63, 14.28], [-3.98, -6.11, 14.65], [-5.97, -3.08, 15.6], [-3.98, -0.05, 16.55], [-3.98, -5.53, 16.91], [-3.98, -1.82, 18.08], [-5.97, -0.65, 18.45], [-5.97, -4.27, 19.4], [-3.98, -1.24, 20.34], [-5.97, -0.07, 20.71], [-3.98, -3.01, 21.88], [-5.97, -1.84, 22.24], [-5.97, -5.42, 23.23], [-4.03, -2.35, 24.15], [-5.96, -1.21, 24.46], [-4.01, -3.88, 25.94], [-6.0, -2.86, 26.0], [-6.19, -5.71, 28.41], [-3.66, -3.4, 28.04], [-6.06, -1.98, 29.2], [-2.0, -5.15, 6.96], [-0.0, -4.01, 7.22], [-1.99, -0.72, 7.89], [-1.99, -4.39, 9.01], [-0.0, -3.24, 9.24], [-1.99, -6.18, 10.56], [-7.96, -4.95, 10.87], [-1.99, -1.89, 11.8], [-1.99, -5.52, 12.75], [-7.96, -4.34, 13.12], [0.0, -0.63, 14.28], [0.0, -6.11, 14.65], [-1.99, -3.08, 15.6], [0.0, -0.05, 16.55], [-7.96, -5.53, 16.91], [0.0, -1.82, 18.08], [-1.99, -0.65, 18.45], [-1.99, -4.27, 19.4], [0.0, -1.24, 20.34], [-1.99, -0.07, 20.71], [0.0, -3.01, 21.88], [-1.99, -1.84, 22.24], [-1.97, -5.43, 23.24], [-7.95, -2.34, 24.16], [-2.04, -1.2, 24.39], [-0.05, -3.92, 25.82], [-2.04, -2.92, 25.77], [-2.19, -6.05, 29.18], [-0.58, -3.44, 27.94], [-1.49, -1.09, 28.13], [-3.99, -11.81, 6.96], [-1.99, -10.66, 7.22], [-3.98, -7.37, 7.89], [-3.98, -11.05, 9.01], [-1.99, -9.89, 9.24], [-3.98, -12.83, 10.56], [-1.99, -11.61, 10.87], [-3.98, -8.54, 11.8], [-3.98, -12.17, 12.75], [-1.99, -11.0, 13.12], [-1.99, -7.28, 14.28], [-1.99, -12.76, 14.65], [-3.98, -9.73, 15.6], [-1.99, -6.71, 16.55], [-1.99, -12.19, 16.91], [-1.99, -8.47, 18.08], [-3.98, -7.3, 18.45], [-3.98, -10.92, 19.4], [-1.99, -7.9, 20.34], [-3.98, -6.72, 20.71], [-1.99, -9.66, 21.88], [-3.98, -8.49, 22.24], [-3.98, -12.11, 23.13], [-1.98, -8.92, 24.01], [-3.93, -7.87, 24.41], [-2.0, -10.77, 25.71], [-3.79, -9.59, 25.77], [-3.94, -13.11, 27.03], [-1.81, -10.19, 27.93], [-4.15, -9.87, 28.77], [-0.01, -11.81, 6.96], [-5.97, -10.66, 7.22], [-7.96, -7.37, 7.89], [-0.0, -11.05, 9.01], [-5.97, -9.89, 9.24], [-0.0, -12.83, 10.56], [-5.97, -11.61, 10.87], [0.0, -8.54, 11.8], [0.0, -12.17, 12.75], [-5.97, -11.0, 13.12], [-5.97, -7.28, 14.28], [-5.97, -12.76, 14.65], [0.0, -9.73, 15.6], [-5.97, -6.71, 16.55], [-5.97, -12.19, 16.91], [-5.97, -8.47, 18.08], [0.0, -7.3, 18.45], [0.0, -10.92, 19.4], [-5.97, -7.9, 20.34], [-7.96, -6.72, 20.71], [-5.97, -9.66, 21.88], [0.0, -8.49, 22.24], [-7.93, -12.1, 23.19], [-5.94, -8.95, 24.06], [-0.03, -7.79, 24.36], [-5.92, -10.39, 25.76], [-0.12, -9.64, 25.77], [-7.03, -12.01, 28.48], [-5.94, -8.65, 26.97], [-7.89, -8.12, 27.67], [-3.91, -12.31, 41.06], [-6.22, -11.15, 40.73], [-0.63, -12.35, 40.47], [-2.19, -10.23, 39.14], [-4.54, -11.31, 38.81], [-6.98, -10.22, 38.47], [-0.6, -12.37, 37.1], [-2.99, -11.29, 36.73], [-1.41, -9.04, 36.4], [-6.93, -10.21, 35.06], [-1.4, -11.33, 34.7], [-3.77, -10.21, 34.52], [-1.26, -9.09, 32.98], [-7.81, -11.31, 32.59], [-2.18, -12.44, 32.4], [-3.7, -10.19, 31.58], [-6.19, -11.03, 30.69], [-1.04, -10.28, 29.75], [-3.91, -5.66, 41.06], [-6.22, -4.5, 40.73], [-0.63, -5.7, 40.47], [-2.19, -3.58, 39.14], [-4.54, -4.66, 38.81], [-6.98, -3.57, 38.47], [-0.6, -5.72, 37.1], [-2.99, -4.64, 36.73], [-1.41, -2.39, 36.4], [-6.95, -3.57, 35.01], [-1.41, -4.63, 34.57], [-3.77, -3.49, 34.36], [-1.31, -2.43, 32.8], [-7.79, -4.68, 32.51], [-2.26, -5.58, 32.18], [-3.58, -3.42, 29.96], [-5.97, -4.54, 30.66], [-0.37, -3.72, 29.86], [-7.89, -8.99, 41.06], [-2.24, -7.83, 40.73], [-4.61, -9.02, 40.47], [-6.16, -6.9, 39.14], [-0.56, -7.98, 38.81], [-3.0, -6.9, 38.47], [-4.58, -9.04, 37.1], [-6.97, -7.97, 36.73], [-5.39, -5.72, 36.4], [-2.95, -6.85, 35.02], [-5.38, -7.93, 34.72], [-7.8, -6.85, 34.33], [-5.39, -5.68, 32.91], [-3.76, -7.85, 32.72], [-6.25, -9.02, 32.36], [-7.74, -6.95, 30.85], [-2.19, -8.1, 30.74], [-4.64, -7.23, 30.29], [-7.89, -2.33, 41.06], [-2.24, -1.17, 40.73], [-4.61, -2.37, 40.47], [-6.16, -0.25, 39.14], [-0.56, -1.33, 38.81], [-3.0, -0.25, 38.47], [-4.58, -2.39, 37.1], [-6.97, -1.31, 36.73], [-5.39, -12.37, 36.4], [-3.0, -0.3, 35.08], [-5.39, -1.32, 34.65], [-7.78, -0.24, 34.32], [-5.38, -12.4, 32.95], [-3.74, -1.32, 32.57], [-6.01, -2.37, 32.25], [-7.75, -0.16, 30.91], [-2.21, -1.22, 30.57], [-4.3, -13.02, 29.98]], "largest_force_eV_per_A": 0.03}, "notes_on_the_results": {"warnings": ["Spin–orbit coupling may close or invert Bi₂O₂Te's gap, so its edges may be out by a few tenths of an eV.", "The Fermi level has reached r²SCAN's own conduction band, whose carriers hold it back, so the barriers are less sure. The edges are read just behind the relaxed atoms.", "The joined cell has rearranged, moving an atom of Te in Bi₂O₂Te by 2.3 Å, and another search could end elsewhere.", "The crystals have begun to react or mix, and the values include that. These atoms have lost at least half of their shortest bonds to their own crystal, and are bonded to the other: 1 Bi of Bi₂O₂Te (from O to Zr) and 1 Te of Bi₂O₂Te (from Bi to Ni).", "The comparison with measurements had no search of the whole zone, and took every spin–orbit shift from r²SCAN, so it doesn't test how the edges of Bi₂O₂Te are found here."], "why_null": "Values of electron_barrier_eV, hole_barrier_eV and interface_dipole_eV that aren't known to be sound are left out."}, "run_times": ["structure search with the learned potential PET-MAD and D3 (192 atoms): 622 s on 16 vCPUs (AMD EPYC).", "r²SCAN+rVV10 potentials and edges of a bulk crystal in our DFT code (5 atoms): 5 s on 16 vCPUs (Intel Xeon).", "HSE06 band edges of a bulk crystal in our DFT code (5 atoms): 6 s on 16 vCPUs (AMD EPYC).", "r²SCAN+rVV10 relaxation of a slab in our DFT code, 3 runs (72 to 192 atoms): 123 to 1,453 s each on 16 vCPUs (AMD EPYC, Intel Xeon).", "r²SCAN+rVV10 single point of a slab in our DFT code (192 atoms): 441 s on 60 vCPUs (Intel Xeon).", "r²SCAN+rVV10 single point of a slab in our DFT code, 2 runs (72 to 120 atoms): 94 to 220 s each on 16 vCPUs (AMD EPYC).", "HSE06 band edges of Bi₂O₂Te, at listed points and over the zone, in our DFT code (5 atoms): 12 s on 16 vCPUs (AMD EPYC).", "HSE06 band edges of Bi₂O₂Te over the zone, without and with spin–orbit coupling, each started from r²SCAN, in our DFT code (5 atoms): 234 s on 16 vCPUs (Intel Xeon)."]}